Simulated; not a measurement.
{"formula": "ScZn3P3", "space_group": "P6_3/mmc", "property": "elastic stiffness", "method": {"name": "r²SCAN, from the stresses under strains of about 1% with the atoms relaxed, at 0 K", "program": "dft", "known_error": "In our tests of r²SCAN on semiconductors and insulators without moments, the bulk modulus was typically 6% from the measured one (167 crystals), and the shear modulus 4%, mostly too high (57). The strained cells have tetrahedra with Blöchl's correction."}, "notes": ["The constants are the independent ones, in Voigt's notation, with x along a and y in the plane of a and b.", "The first three moduli are a polycrystal's, as Hill's means of Reuss's and Voigt's bounds, and they give the sound speeds and the Debye temperature. The hydrostatic bulk modulus is a single crystal's, in the limit of zero pressure. The minimum conductivity is Cahill's estimate of what vibrations alone would carry in the same solid fully disordered, at high temperature, and isn't the crystal's.", "An elastically stable crystal can still have unstable vibrations."], "caution": "The crystal's structure or ground state is in some doubt; see the notes after the results.", "values": {"bulk_modulus_GPa": 87.0, "shear_modulus_GPa": 50.0, "young_modulus_GPa": 126, "poisson_ratio": 0.26, "elastically_stable": true, "elastic_constants_GPa": {"C11": 184, "C12": 71.2, "C13": 34.2, "C33": 149, "C44": 37.9}, "density_g_per_cm3": 4.33, "hydrostatic_bulk_modulus_GPa": 85.7, "bulk_modulus_bounds_GPa": [85.7, 88.4], "shear_modulus_bounds_GPa": [48.4, 51.5], "universal_anisotropy_index": 0.35, "bulk_over_shear_modulus": 1.74, "young_moduli_along_x_y_z_GPa": [153, 153, 140], "linear_compressibilities_along_x_y_z_per_TPa": [3.22, 3.22, 5.22], "longitudinal_sound_speed_km_per_s": 5.95, "transverse_sound_speed_km_per_s": 3.39, "mean_sound_speed_km_per_s": 3.77, "debye_temperature_K": 426, "minimum_lattice_thermal_conductivity_W_per_m_K": 1.0}, "structure": {"cell": {"a": 3.906, "c": 19.37}, "sites": [["Sc", "2a", 0, 0, 0], ["Zn", "2c", "1/3", "2/3", 0.25], ["Zn", "4f", "1/3", "2/3", 0.6263], ["P", "2d", "1/3", "2/3", 0.75], ["P", "4f", "1/3", "2/3", 0.079]], "relaxed_in": "r²SCAN", "starting_structure": "a guess, made by putting other elements into another crystal's structure, and relaxing or resizing it with learned potentials"}, "ground_state": {"method": "r²SCAN", "program": "dft", "energy_above_hull_meV_per_atom": 16, "magnetic_order": "none"}, "notes_on_the_results": {"notes": ["The remaining notes are on the crystal's structure and ground state.", "In r²SCAN, a gap as narrow as this crystal's is often half the real one, or less."]}, "run_times": {"this_property": ["r²SCAN relaxation in a fixed cell for the elastic constants, 5 runs (14 atoms, 1,156 k-points): from 16 s (3 steps) to 1.9 min (8 steps) on 16 vCPUs (AMD EPYC), summing to 4.1 min.", "r²SCAN single point for the elastic constants (14 atoms, 1,156 k-points): 11 s on 16 vCPUs (AMD EPYC).", "Together these used 68 vCPU-minutes."]}}